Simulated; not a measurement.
{"property": "nucleation of a metal on a surface: a small cluster, flat against heaped", "metal": "W", "atoms": 4, "substrate": "monolayer WS₂", "series": ["W clusters on monolayer WS₂, by the number of atoms", "Clusters of 4 atoms on monolayer WS₂, by the metal", "Clusters of 4 W atoms, by the substrate"], "slab": "It's one free-standing layer. Its cell has 48 atoms.", "method": "Plane-wave PAW DFT, with a dipole correction, a 2×2 k-mesh and 0.03 eV of Gaussian smearing, from which the energies are extrapolated to none. r²SCAN+rVV10 (cutoff 450 eV) chose the structures. PBEsol (420 eV) and rev-vdW-DF2 (420 eV) relaxed those again wherever they give a value, with no wider search. Each of these has its own lattice constant. HSE06+D3(BJ) (420 eV) gives single points on r²SCAN+rVV10's structures. In the DFT code each final energy had a search for lower electronic states with collinear spins, which doesn't try every magnetic order. There is no spin–orbit, zero-point or thermal term, and no vibrations were calculated. The free atom is in each method's lowest state, which needn't be the real atom's.", "search": "The learned potentials PET-MAD-S v1.6.0 and PET-OMat-S v1.0.0 (with D3) and a third one relaxed 450 random, grown and altered starts, and any that split or came within 4.3 Å of its periodic image was dropped. r²SCAN+rVV10 at 450 eV on a 1×1 k-mesh shifted off Γ began to relax 17 of their low structures, and went on with 6, of which 4 had the full settings. A potential also chose some of the relaxations' steps, but every structure here ends on DFT's own forces (at most 0.06 eV/Å, or 0.08 in the other relaxed methods).", "definitions": "A cluster is heaped if an atom sits on top of others, or stands over 1.2 Å above one and clearly further from the slab, so an upright one counts. Any other is called flat, and can be tilted, puckered or even three-dimensional. Either may be a saddle. One under which a bond of the slab has parted counts apart, as reacted. Reactions, alloying and defects weren't searched for. But for their difference, the energies are of the lower of flat and heaped, and a positive binding is a gain.", "known_errors": "This method missed our own marks against measurements. In r²SCAN+rVV10, dimers' binding on metals had a median error of 47% (0.09 eV; always guessing the measured median gives 34%), too strong in 6 of 14, with the right sign in 10 of 11 changes over 0.1 eV. Lone atoms' binding, nearly all on metals, had a median error of 26% (0.53 eV; always guessing the measured median gives 15%), too strong in 21 of 26, with the right sign in 48 of 62 changes over 0.1 eV. Whether the flat cluster of six is the lower gave the observed wetting in 50 of 59 pairs, and wrongly said 'wets' in 9 and 'does not wet' in 0, while guessing that metals alone are wetted gets 50. No nitride, silica or passivated face was among these. A search of twice the effort from another seed, on 25 random pairs of this sort, ended over 0.1 eV lower for 8 of 129 structures and as much higher for 1 (by at most 1.2 eV, or 11% of that one's binding against free atoms). It found 6 forms that the first hadn't, and missed 3. With a denser mesh (and a metal one layer thicker) or a wider sheet, the binding per atom of 12 clusters of four against free atoms moved by at most 0.09 eV (2%). Heaped less flat moved by at most 0.11 eV (10% of its mean size), but for one case whose new search missed the lowest heap, by 2.0 eV.", "doubts": ["Some of these results are doubtful; see the notes after them."], "energies_eV": {"heaped less flat, for the whole cluster (positive if flat is lower)": {"r²SCAN+rVV10": -1.13, "PBEsol": -1.49, "rev-vdW-DF2": -1.17, "HSE06+D3(BJ)": -1.0}, "binding per atom, against lone adatoms": {"r²SCAN+rVV10": 2.97, "HSE06+D3(BJ)": 2.79}, "binding of the last atom, against a lone adatom": {"r²SCAN+rVV10": 5.12}, "energy per atom over the bulk metal": {"r²SCAN+rVV10": 3.96, "PBEsol": 3.75, "rev-vdW-DF2": 3.63}, "binding per atom, against free atoms": {"r²SCAN+rVV10": 4.39, "PBEsol": 5.39, "rev-vdW-DF2": 5.1, "HSE06+D3(BJ)": 4.35}, "binding against two clusters, of 2 and 2 atoms": {"r²SCAN+rVV10": 6.15, "HSE06+D3(BJ)": 5.66}}, "agreement_on_the_sign": {"heaped less flat, for the whole cluster (positive if flat is lower)": "all 4 methods agree", "binding per atom, against lone adatoms": "all 4 methods agree"}, "reacted_over_the_lowest_intact_in_r²SCAN+rVV10_eV": -2.76, "structures_in_r²SCAN+rVV10": {"surface_cell_ang": [[12.68, 0.0], [6.34, 10.98]], "flat": {"shape": "planar", "raised_atoms": 0, "distances_between_neighbours_ang": [2.32, 2.32, 2.33, 2.33, 2.72], "each_atom's_nearest_in_the_slab_ang": ["S 2.39", "S 2.39", "S 2.53", "S 2.49"], "heights_over_the_clean_slab's_highest_atom_but_H_ang": [2.32, 2.32, 2.45, 2.4], "largest_move_of_a_slab_atom_but_H_ang": 0.09, "bader_charge_e": 1.04, "atoms'_Hirshfeld_moments_muB": [0.8, 0.8, -0.1, -0.3], "moment_of_the_cell_muB": 2.0, "highest_filled_and_lowest_empty_level_on_the_mesh_from_the_vacuum_eV": [-4.23, -4.04], "binding_within_the_cluster_lifted_off_and_frozen_eV": 13.02, "binding_of_that_frozen_cluster_to_the_slab_eV": 3.41, "distance_to_its_periodic_image_ang": 9.6, "atoms_from_its_middle_ang": ["W 0.68 -1.18 -0.05", "W -0.68 1.18 -0.05", "W -1.63 -0.94 0.07", "W 1.63 0.94 0.03"], "nearest_slab_atoms_ang": ["S 0.82 -1.40 -2.43", "S -0.80 1.41 -2.43", "S 2.33 1.34 -2.33", "S -2.30 -1.33 -2.33"]}, "heaped": {"shape": "three-dimensional", "raised_atoms": 2, "distances_between_neighbours_ang": [2.26, 2.46, 2.46, 2.51, 2.51, 2.79], "each_atom's_nearest_in_the_slab_ang": ["S 3.31", "S 3.50", "S 2.29, S 2.40, S 2.47", "S 2.29, S 2.40, S 2.47"], "heights_over_the_clean_slab's_highest_atom_but_H_ang": [3.34, 3.08, 1.51, 1.51], "largest_move_of_a_slab_atom_but_H_ang": 0.15, "bader_charge_e": 1.47, "atoms'_Hirshfeld_moments_muB": [0.0, 0.0, 0.0, 0.0], "moment_of_the_cell_muB": 0.0, "highest_filled_and_lowest_empty_level_on_the_mesh_from_the_vacuum_eV": [-3.89, -3.41], "binding_within_the_cluster_lifted_off_and_frozen_eV": 12.59, "binding_of_that_frozen_cluster_to_the_slab_eV": 4.97, "distance_to_its_periodic_image_ang": 9.9, "atoms_from_its_middle_ang": ["W -0.87 -0.50 0.98", "W 1.08 0.62 0.72", "W 0.59 -1.27 -0.85", "W -0.80 1.15 -0.85"], "nearest_slab_atoms_ang": ["S -1.02 -0.59 -2.33", "S 2.31 -0.53 -2.35", "S 0.70 2.26 -2.35", "S -2.47 2.26 -2.29", "S 0.72 -3.27 -2.29", "W 0.72 -1.45 -3.95", "W -0.89 1.35 -3.95"]}, "reacted": {"shape": "three-dimensional", "distances_between_neighbours_ang": [2.4, 2.4, 2.46, 2.46, 2.66, 2.92], "each_atom's_nearest_in_the_slab_ang": ["S 2.42, S 2.43, S 2.48", "W 2.63, S 2.65, S 2.65, W 2.94, W 2.94", "S 2.43, S 2.43, S 2.49", "S 2.31"], "heights_over_the_clean_slab's_highest_atom_but_H_ang": [1.53, 0.43, 1.53, 3.08], "slab_bonds_parted": {"S–W": 3}, "largest_move_of_a_slab_atom_but_H_ang": 3.72, "bader_charge_e": 2.17, "atoms'_Hirshfeld_moments_muB": [0.6, 0.1, 0.6, 0.0], "moment_of_the_cell_muB": 2.0, "highest_filled_and_lowest_empty_level_on_the_mesh_from_the_vacuum_eV": [-3.8, -3.53], "distance_to_its_periodic_image_ang": 9.8, "atoms_from_its_middle_ang": ["W 0.12 1.61 -0.11", "W 0.74 -0.43 -1.21", "W -1.33 -0.92 -0.11", "W 0.47 -0.27 1.43"], "nearest_slab_atoms_ang": ["S -1.52 0.88 1.52", "S -1.39 2.66 -1.69", "S -3.00 -0.12 -1.69", "S 1.79 2.65 -1.64", "S -1.40 -2.87 -1.64", "W 1.86 -1.07 -3.50", "S 3.31 -0.13 -1.78", "S 1.76 -2.80 -1.78", "W 0.24 1.67 -3.21", "W -1.33 -1.04 -3.21"]}}, "states_in_HSE06+D3(BJ)": {"flat": {"moment_of_the_cell_muB": 2.0, "highest_filled_and_lowest_empty_level_on_the_mesh_from_the_vacuum_eV": [-4.18, -3.79]}, "heaped": {"moment_of_the_cell_muB": 0.0, "highest_filled_and_lowest_empty_level_on_the_mesh_from_the_vacuum_eV": [-3.97, -3.15]}, "clean slab": {"band_edges_from_the_vacuum_on_a_3x3_mesh_through_Gamma_eV": [-6.12, -3.79]}, "D3's_part_of_heaped_less_flat_which_can_jump_with_coordination_eV": 0.27}, "lone_adatom": {"binding_against_the_free_atom_eV": {"r²SCAN+rVV10": 1.42, "HSE06+D3(BJ)": 1.57}, "in_r²SCAN+rVV10": {"each_atom's_nearest_in_the_slab_ang": ["S 2.42, S 2.42, S 2.42"], "heights_over_the_clean_slab's_highest_atom_but_H_ang": [1.55], "largest_move_of_a_slab_atom_but_H_ang": 0.1, "bader_charge_e": 0.62, "atoms'_Hirshfeld_moments_muB": [4.0], "moment_of_the_cell_muB": 6.0, "highest_filled_and_lowest_empty_level_on_the_mesh_from_the_vacuum_eV": [-4.81, -4.06]}}, "free_atom's_unpaired_electrons": {"r²SCAN+rVV10": 6.0, "PBEsol": 6.0, "rev-vdW-DF2": 6.0, "HSE06+D3(BJ)": 6.0}, "bulk_metal_cohesive_energy_eV": {"r²SCAN+rVV10": 8.35, "PBEsol": 9.14, "rev-vdW-DF2": 8.73}, "clean_slab_in_r²SCAN+rVV10": {"band_edges_from_the_vacuum_on_a_3x3_mesh_through_Gamma_eV": [-5.95, -3.98]}, "other_runs": "Those of the lone adatom, the clean slab and the other references are in this pair's record of two atoms, and each smaller cluster's in its own.", "notes_on_the_results": {"doubts": ["The lone adatom is only metastable. A separate search found one that stretches or opens a bond of the surface, and is more strongly bound by 2.62 eV in r²SCAN+rVV10 (65% of its binding).", "With 2, 3 and 4 W a reacted structure lies lower in r²SCAN+rVV10, so the intact ones that the energies use are only metastable."]}, "run_times": ["relaxations with a learned potential, and not DFT, 5 runs (52 atoms): 1 to 13 s each on one shared H100.", "search for a cluster's structures on the learned potential PET-MAD-S v1.6.0 (52 atoms): 191 s on 8 vCPUs (Intel Xeon).", "search for a cluster's structures on the learned potential PET-OMat-S v1.0.0 (52 atoms): 212 s on 8 vCPUs (Intel Xeon).", "r²SCAN+rVV10 points of a first look at a cluster, in the DFT code, 10 runs (52 atoms): 149 to 1,466 s each on 8 vCPUs (AMD EPYC, Intel Xeon).", "r²SCAN+rVV10 points of a first look at a cluster (first steps chosen on PET-MAD-S v1.6.0, corrected to them), in the DFT code, 3 runs (52 atoms): 167 to 392 s each on 8 vCPUs (AMD EPYC, Intel Xeon).", "r²SCAN+rVV10 points of a first look at a cluster (first steps chosen on PET-OMat-S v1.0.0, corrected to them), in the DFT code, 4 runs (52 atoms): 162 to 333 s each on 8 vCPUs (AMD EPYC, Intel Xeon).", "r²SCAN+rVV10 points that relax a cluster (first steps chosen on PET-MAD-S v1.6.0, corrected to them), in the DFT code (52 atoms): 43 s on 8 vCPUs (AMD EPYC).", "r²SCAN+rVV10 points that relax a cluster (first steps chosen on PET-OMat-S v1.0.0, corrected to them), in the DFT code, 2 runs (52 atoms): 52 to 121 s each on 8 vCPUs (AMD EPYC, Intel Xeon).", "r²SCAN+rVV10 points that relax a cluster, in the DFT code, 3 runs (52 atoms): 213 to 342 s each on 8 vCPUs (Intel Xeon).", "r²SCAN+rVV10 points that relax a cluster, with the search for lower states (first steps chosen on PET-MAD-S v1.6.0, corrected to them), in the DFT code (52 atoms): 316 s on 16 vCPUs (AMD EPYC).", "r²SCAN+rVV10 points that relax a cluster, with the search for lower states (first steps chosen on PET-OMat-S v1.0.0, corrected to them), in the DFT code (52 atoms): 573 s on 16 vCPUs (Intel Xeon).", "r²SCAN+rVV10 points that relax a cluster, with the search for lower states, in the DFT code, 2 runs (52 atoms): 615 to 1,243 s each on 16 vCPUs (Intel Xeon).", "PBEsol points that relax a cluster, with the search for lower states (first steps chosen on PET-MAD-S v1.6.0, corrected to them), in the DFT code (52 atoms): 291 s on 16 vCPUs (Intel Xeon).", "rev-vdW-DF2 points that relax a cluster, with the search for lower states (first steps chosen on PET-MAD-S v1.6.0, corrected to them), in the DFT code (52 atoms): 405 s on 16 vCPUs (AMD EPYC 9755).", "HSE06+D3(BJ) single point of a cluster on its slab, with the search for lower states, in the DFT code, 2 runs (52 atoms): 1,291 to 1,832 s each on 32 vCPUs (AMD EPYC, AMD EPYC 9755).", "r²SCAN+rVV10 single points of a cluster lifted off its slab, with the search for lower states, in the DFT code, 2 runs (4 atoms): 370 to 449 s each on 8 vCPUs (AMD EPYC 9755).", "PBEsol points that relax a cluster, with the search for lower states, in the DFT code (52 atoms): 235 s on 16 vCPUs (Intel Xeon).", "rev-vdW-DF2 points that relax a cluster, with the search for lower states, in the DFT code (52 atoms): 142 s on 16 vCPUs (Intel Xeon)."]}